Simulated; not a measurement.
{"formula": "MgPd7Pt4", "space_group": "P-1", "property": "Bader charges", "method": {"name": "r²SCAN, with Bader's analysis of the density", "program": "our DFT code", "known_error": "In our tests on over 100 crystals, our DFT code's and VASP's mean charges of an element differed by 0.01 e in the median, and by about 0.3 e at most, in perchlorates, where our DFT code's match a calculation with all the electrons."}, "notes": ["Sites are numbered by element in the order of the structure's list, and are given only where an element's atoms differ by 0.05 e or more.", "A Bader charge is not an oxidation state: in a salt it's usually smaller, and in an alloy it also counts how the atoms share the space.", "Our own script averages the atoms' charges, and gives any maximum of the density on a bond between two like atoms of a non-metal or metalloid to those atoms.", "Electrons between the atoms, as in an electride, count as an atom's unless the density has a maximum there.", "The values leave out spin–orbit coupling."], "values": {"mean_charges_e": {"Mg": 1.63, "Pd": -0.1, "Pt": -0.23}, "charges_of_unlike_sites_e": {"Pd1": -0.15, "Pd2": -0.05, "Pd3": -0.04, "Pd4": -0.19, "Pt1": -0.3, "Pt2": -0.16}, "mean_basin_volumes_Å3": {"Mg": 5.2, "Pd": 15.4, "Pt": 16.9}}, "structure": {"cell": {"a": 4.794, "b": 5.524, "c": 7.367, "alpha": 101.49, "beta": 108.87, "gamma": 90.14}, "sites": [["Mg", "1a", 0, 0, 0], ["Pd", "1c", 0, 0.5, 0], ["Pd", "2i", 0.0035, 0.6686, 0.6715], ["Pd", "2i", 0.4967, 0.0812, 0.3307], ["Pd", "2i", 0.499, 0.2497, 0.9984], ["Pt", "2i", 0.0044, 0.1692, 0.6682], ["Pt", "2i", 0.497, 0.5835, 0.3331]], "relaxed_in": "r²SCAN", "starting_structure": "a guess, made by putting other elements into another crystal's structure, and relaxing or resizing it with learned potentials"}, "ground_state": {"method": "r²SCAN", "program": "our DFT code", "energy_above_hull_meV_per_atom": 18, "magnetic_order": "none"}, "run_times": {"this_property": ["Our DFT code, r²SCAN single point with Bader charges (12 atoms, 540 k-points): 29 s on 16 vCPUs (AMD EPYC)."]}}